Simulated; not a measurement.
{"series": "Adsorption of BCl3 on α-Al₂O₃(0001)", "what_changes": "how the surface is ended", "about": "These values are gathered from the members' own records, and the series may have further members that aren't given here. A pair of members is compared in the methods that have both. The methods disagree on it if two put it in opposite orders, each by more than any stated margin, and it's otherwise too close to tell if one is within that margin. Signs are counted likewise. A percentage is null where the mean size is within the margin. Agreement between methods doesn't show that they're right.", "quantities": [{"quantity": "adsorption energy, in eV", "methods_and_checks": ["Plane-wave PAW DFT, with one adsorbate in a periodic slab's cell. A learned potential proposed the poses, r²SCAN+rVV10 relaxed the best, and the other functionals took its lowest structure, which they relaxed again on metals and left as it was elsewhere, so another form may be lower in them. Each value is for the lowest structure found in which the adsorbate stays whole, counted from the clean slab and the free adsorbate, and is negative for binding. A member that reacted in every start, or in effect in its lowest structure, is missing. Reactions weren't searched for and no barrier was calculated, so a member with no remark on a lower product may be only metastable too. Members can also differ in their cell, as each one's coverage shows, and unlike surfaces in their slab's thickness and in how fully they're ended."], "members": [{"member": "bare α-Al₂O₃(0001)", "note": "0.7 per nm²; B bonded to the surface's O at 1.39 Å, with 1 Al–O bond of the slab opened; the search also met a lower product of a reaction, at -2.92 eV in r²SCAN+rVV10; its class is unchecked against measurements", "r²SCAN+rVV10": -2.08, "rev-vdW-DF2": -1.94, "RPBE-D3": -1.8, "HSE06-D3": -2.13, "ωB97M-V": -2.09}, {"member": "chlorinated α-Al₂O₃(0001), with 5.1 terminal Cl and 5.1 bridging OH per nm²", "note": "0.7 per nm²; no bond to the surface; its class is unchecked against measurements", "r²SCAN+rVV10": -0.22, "rev-vdW-DF2": -0.2, "RPBE-D3": -0.21, "HSE06-D3": -0.27, "ωB97M-V": -0.24}, {"member": "fluorinated α-Al₂O₃(0001), with 15.3 bridging F per nm²", "note": "0.7 per nm²; no bond to the surface; its class is unchecked against measurements", "r²SCAN+rVV10": -0.31, "rev-vdW-DF2": -0.26, "RPBE-D3": -0.29, "HSE06-D3": -0.39, "ωB97M-V": -0.34}, {"member": "fluorinated α-Al₂O₃(0001), with 5.1 terminal F and 5.1 bridging F per nm²", "note": "0.7 per nm²; Cl bonded to the surface's Al at 2.29 Å; the search also met a lower product of a reaction, at -0.96 eV in r²SCAN+rVV10; its class is unchecked against measurements", "r²SCAN+rVV10": -0.51, "rev-vdW-DF2": -0.33, "RPBE-D3": -0.17, "HSE06-D3": -0.51, "ωB97M-V": -0.52}, {"member": "hydroxylated α-Al₂O₃(0001), with 15.3 bridging OH per nm²", "note": "0.7 per nm²; B bonded to the surface's O at 1.47 Å, hydrogen-bonded, with 1 Al–O bond of the slab opened; its class is unchecked against measurements", "r²SCAN+rVV10": -1.49, "rev-vdW-DF2": -1.41, "RPBE-D3": -1.31, "HSE06-D3": -1.65, "ωB97M-V": -1.53}, {"member": "hydroxylated α-Al₂O₃(0001), with 5.1 terminal OH and 5.1 bridging OH per nm²", "note": "0.7 per nm²; B bonded to the surface's O at 1.52 Å, hydrogen-bonded; the search also met a lower product of a reaction, at -2.27 eV in r²SCAN+rVV10; its class is unchecked against measurements", "r²SCAN+rVV10": -1.38, "rev-vdW-DF2": -1.18, "RPBE-D3": -1.07, "HSE06-D3": -1.45, "ωB97M-V": -1.42}], "agreement": {"margin": 0.05, "all methods": {"on_each_member's_sign": {"agree": 6, "disagree": 0}, "on_each_pair's_order": {"agree": 13, "disagree": 1, "too_close_to_tell": 1}}, "rev-vdW-DF2 against r²SCAN+rVV10": {"on_each_member's_sign": {"agree": 6, "disagree": 0}, "on_each_pair's_order": {"agree": 15, "disagree": 0}, "mean_difference": 0.112, "mean_absolute_difference_as_percent_of_the_mean_size": 11.2, "mean_absolute_difference_in_changes_between_members_as_percent_of_their_mean_size": 9.8}, "RPBE-D3 against r²SCAN+rVV10": {"on_each_member's_sign": {"agree": 6, "disagree": 0}, "on_each_pair's_order": {"agree": 13, "disagree": 1, "too_close_to_tell": 1}, "mean_difference": 0.19, "mean_absolute_difference_as_percent_of_the_mean_size": 19.0, "mean_absolute_difference_in_changes_between_members_as_percent_of_their_mean_size": 19.1}, "HSE06-D3 against r²SCAN+rVV10": {"on_each_member's_sign": {"agree": 6, "disagree": 0}, "on_each_pair's_order": {"agree": 15, "disagree": 0}, "mean_difference": -0.0683, "mean_absolute_difference_as_percent_of_the_mean_size": 6.8, "mean_absolute_difference_in_changes_between_members_as_percent_of_their_mean_size": 6.6}, "ωB97M-V against r²SCAN+rVV10": {"on_each_member's_sign": {"agree": 6, "disagree": 0}, "on_each_pair's_order": {"agree": 15, "disagree": 0}, "mean_difference": -0.025, "mean_absolute_difference_as_percent_of_the_mean_size": 2.5, "mean_absolute_difference_in_changes_between_members_as_percent_of_their_mean_size": 1.8}}}]}